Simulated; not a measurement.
{"series": "Reactions of SiH(CH3)2(N(CH3)2) in the gas: exchange at Si–CH3", "what_changes": "the other molecule", "about": "These values are gathered from the members' own records, and the series may have further members that aren't given here. A pair of members is compared in the methods that have both. The methods disagree on it if two put it in opposite orders, each by more than any stated margin, and it's otherwise too close to tell if one is within that margin. Signs are counted likewise. A percentage is null where the mean size is within the margin. Agreement between methods doesn't show that they're right.", "quantities": [{"quantity": "the reaction's enthalpy at 298 K, in kJ/mol", "methods_and_checks": ["Single points in def2-TZVPD in PySCF, on ωB97X-D3(BJ) structures (or in a few cases ωB97X-V's) that the learned potential OrbMol-v2 proposed, with harmonic thermal terms. Each is one reaction of free molecules in the gas, which was listed by rule, and the pair may react faster in another way. Against measurements on small molecules, ωB97M-V missed three of our five marks. Its reaction enthalpies are off by 7 kJ/mol on average (8%) in 27 cases with no transition metal, which passed, and by 20 (24%) in 14 with one, which missed. Its 16 rates of abstraction are off threefold on average, which passed. Its 12 other rates are off twentyfold, and their changes between like cases by 106%, which missed. The worst are its only two of transition metals: Ti(NMe2)4 with NH3 is ten million times too slow, for no known reason, and Fe(CO)4 with H2, which changes spin, 20,000 times too fast. Its 20 activation energies are off by 7 kJ/mol (42%), which missed. In that order CCSD(T), which lacks that Ti case, is off by 6%, 16%, elevenfold, eightfold and 21%. Four more cases have no calculated rate. Nearly all the rates are of silanes and germanes, and none is of Mo, W, Ru, Rh or Ir, nor of an exchange between centres, a silylation, an addition to an oxo or a transfer of O."], "members": [{"member": "SiH(CH3)2(N(CH3)2) + AlH3 → SiH2(CH3)(N(CH3)2) + AlH2(CH3)", "ωB97M-V": 3.5, "PW6B95-D3(BJ)": 1.1, "PBE0-D3(BJ)": 2.4, "r²SCAN-D4": 1.2}, {"member": "SiH(CH3)2(N(CH3)2) + BH3 → SiH2(CH3)(N(CH3)2) + BH2CH3", "note": "Its own record has doubts.", "ωB97M-V": -8.2, "PW6B95-D3(BJ)": -11.7, "PBE0-D3(BJ)": -11.7, "r²SCAN-D4": -11.4}, {"member": "SiH(CH3)2(N(CH3)2) + H2 → SiH2(CH3)(N(CH3)2) + CH4", "ωB97M-V": -9.5, "PW6B95-D3(BJ)": -13.2, "PBE0-D3(BJ)": -10.9, "r²SCAN-D4": -8.1}, {"member": "SiH(CH3)2(N(CH3)2) + SiH4 → SiH2(CH3)(N(CH3)2) + SiH3CH3", "ωB97M-V": 7.2, "PW6B95-D3(BJ)": 5.4, "PBE0-D3(BJ)": 5.9, "r²SCAN-D4": 6.7}], "agreement": {"margin": 4.0, "all methods": {"on_each_member's_sign": {"agree": 3, "disagree": 0, "too_close_to_tell": 1}, "on_each_pair's_order": {"agree": 4, "disagree": 0, "too_close_to_tell": 2}}, "PW6B95-D3(BJ) against ωB97M-V": {"on_each_member's_sign": {"agree": 3, "disagree": 0, "too_close_to_tell": 1}, "on_each_pair's_order": {"agree": 4, "disagree": 0, "too_close_to_tell": 2}, "mean_difference": -2.85, "mean_absolute_difference_as_percent_of_the_mean_size": 40.1, "mean_absolute_difference_in_changes_between_members_as_percent_of_their_mean_size": 11.0}, "PBE0-D3(BJ) against ωB97M-V": {"on_each_member's_sign": {"agree": 3, "disagree": 0, "too_close_to_tell": 1}, "on_each_pair's_order": {"agree": 4, "disagree": 0, "too_close_to_tell": 2}, "mean_difference": -1.83, "mean_absolute_difference_as_percent_of_the_mean_size": 25.7, "mean_absolute_difference_in_changes_between_members_as_percent_of_their_mean_size": 11.8}, "r²SCAN-D4 against ωB97M-V": {"on_each_member's_sign": {"agree": 3, "disagree": 0, "too_close_to_tell": 1}, "on_each_pair's_order": {"agree": 4, "disagree": 0, "too_close_to_tell": 2}, "mean_difference": -1.15, "mean_absolute_difference_as_percent_of_the_mean_size": 26.1, "mean_absolute_difference_in_changes_between_members_as_percent_of_their_mean_size": 25.2}}}, {"quantity": "the enthalpy of the fastest path's highest saddle over the free reactants at 298 K, in kJ/mol", "methods_and_checks": ["Single points in def2-TZVPD in PySCF, on ωB97X-D3(BJ) structures (or in a few cases ωB97X-V's) that the learned potential OrbMol-v2 proposed, with harmonic thermal terms. Each is one reaction of free molecules in the gas, which was listed by rule, and the pair may react faster in another way. Against measurements on small molecules, ωB97M-V missed three of our five marks. Its reaction enthalpies are off by 7 kJ/mol on average (8%) in 27 cases with no transition metal, which passed, and by 20 (24%) in 14 with one, which missed. Its 16 rates of abstraction are off threefold on average, which passed. Its 12 other rates are off twentyfold, and their changes between like cases by 106%, which missed. The worst are its only two of transition metals: Ti(NMe2)4 with NH3 is ten million times too slow, for no known reason, and Fe(CO)4 with H2, which changes spin, 20,000 times too fast. Its 20 activation energies are off by 7 kJ/mol (42%), which missed. In that order CCSD(T), which lacks that Ti case, is off by 6%, 16%, elevenfold, eightfold and 21%. Four more cases have no calculated rate. Nearly all the rates are of silanes and germanes, and none is of Mo, W, Ru, Rh or Ir, nor of an exchange between centres, a silylation, an addition to an oxo or a transfer of O."], "members": [{"member": "SiH(CH3)2(N(CH3)2) + AlH3 → SiH2(CH3)(N(CH3)2) + AlH2(CH3)", "ωB97M-V": 54.6, "PW6B95-D3(BJ)": 41.3, "PBE0-D3(BJ)": 38.0, "r²SCAN-D4": 36.7}, {"member": "SiH(CH3)2(N(CH3)2) + BH3 → SiH2(CH3)(N(CH3)2) + BH2CH3", "note": "Its own record has doubts.", "ωB97M-V": 32.4, "PW6B95-D3(BJ)": 23.8, "PBE0-D3(BJ)": 18.4, "r²SCAN-D4": 23.0}, {"member": "SiH(CH3)2(N(CH3)2) + H2 → SiH2(CH3)(N(CH3)2) + CH4", "ωB97M-V": 271.1, "PW6B95-D3(BJ)": 262.5, "PBE0-D3(BJ)": 249.9, "r²SCAN-D4": 251.4}, {"member": "SiH(CH3)2(N(CH3)2) + SiH4 → SiH2(CH3)(N(CH3)2) + SiH3CH3", "ωB97M-V": 257.7, "PW6B95-D3(BJ)": 242.1, "PBE0-D3(BJ)": 238.9, "r²SCAN-D4": 243.9}], "agreement": {"margin": 4.0, "all methods": {"on_each_member's_sign": {"agree": 4, "disagree": 0}, "on_each_pair's_order": {"agree": 6, "disagree": 0}}, "PW6B95-D3(BJ) against ωB97M-V": {"on_each_member's_sign": {"agree": 4, "disagree": 0}, "on_each_pair's_order": {"agree": 6, "disagree": 0}, "mean_difference": -11.5, "mean_absolute_difference_as_percent_of_the_mean_size": 7.5, "mean_absolute_difference_in_changes_between_members_as_percent_of_their_mean_size": 2.8}, "PBE0-D3(BJ) against ωB97M-V": {"on_each_member's_sign": {"agree": 4, "disagree": 0}, "on_each_pair's_order": {"agree": 6, "disagree": 0}, "mean_difference": -17.6, "mean_absolute_difference_as_percent_of_the_mean_size": 11.5, "mean_absolute_difference_in_changes_between_members_as_percent_of_their_mean_size": 2.6}, "r²SCAN-D4 against ωB97M-V": {"on_each_member's_sign": {"agree": 4, "disagree": 0}, "on_each_pair's_order": {"agree": 6, "disagree": 0}, "mean_difference": -15.2, "mean_absolute_difference_as_percent_of_the_mean_size": 9.9, "mean_absolute_difference_in_changes_between_members_as_percent_of_their_mean_size": 3.8}}}]}